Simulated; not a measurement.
{"title": "Ordered monolayers of R–OH (R = phenyl) on bare GaN(10-10)", "method": "Plane-wave PAW DFT in VASP 6.6.1, at 0 K with no vibrations. rev-vdW-DF2 relaxed the structures, and r²SCAN+rVV10, optB88-vdW and BEEF-vdW are single points on those. The three vdW-DFs use VASP's recommended PAW datasets at 500 eV, and r²SCAN+rVV10 harder ones at 600 eV. The single points have real-space projectors, a dipole correction and on a metal a finer mesh of k-points than the relaxations. Smearing is Gaussian, of 0.15 eV on a metal and otherwise 0.03, and energies are extrapolated to none. At each density, rigid molecules with extended chains were packed from random starts, the learned potential PET-MAD-S with D3 relaxed and varied the best of those, and DFT relaxed the lowest few. The free molecule is the lowest of up to four conformers, with its chain extended. A second search on the potential began from the lowest arrangements of the heads and their protons that it had found with ethyl tails.", "known_errors": "This kind of calculation missed our marks against measured monolayers, each of which was compared at its measured density, or else at the one with the lowest energy per molecule. For 33 layers the change of work function was off by 0.5 to 0.6 eV (69 to 87%, by the functional), mostly too negative, which is about as poor as guessing one value. Only 8 of those were measured from a clean face, and there rev-vdW-DF2 was off by 0.4 eV (56%). The tilts of 22 were off by 23° (109%), mostly too large. The thicknesses of 13 were off by 18%, and the densities of 18 by 19%, both mostly too small. The energies are unchecked. A second, harder search of 55 random layers found a packing over 0.1 eV lower for 3 of them, by up to 0.3 eV (16%). It moved their changes of work function, which depend strongly on the packing, by about 0.14 eV (12%) on average, and by up to 1.6 eV. Finer k-points moved 16 layers' energies by at most 0.02 eV (0.3% on average). The layer is a perfect crystal with at most three molecules in its cell, on a flat face. So small a cell can space the heads unevenly, which overstates a layer's crowding. A real layer has disordered chains, domains and pinholes, and may rebuild the face, as thiolates do on Cu, Ag and Au by binding adatoms. The search started from the stated form of the head, with acidic protons free to move, so another form may be lower. No barrier to forming the layer, or to its falling apart, was calculated. The energies leave out the entropy that a gas loses on binding, and any solvent, so they don't by themselves say which density forms. ", "face": {"name": "bare GaN(10-10)", "made": "The slab was cut from the bulk crystal, with 4 bilayers and a bare, relaxed back. The lowest 2 are held. It keeps the lattice constants of r²SCAN+rVV10, and was relaxed again in each layer's own cell."}, "molecule": {"formula": "C₆H₆O", "smiles": "Oc1ccccc1", "R": "phenyl"}, "equation": "R–OH → RO* + H*", "notation": "* marks what is on the face, and a negative energy is downhill from the clean face and the gas. The H* is on one of the face's anions. A tilt is from the face's normal, and the thickness runs from the clean face's highest atom to each molecule's highest, both other than H, and is averaged over the cell's molecules. The change of work function is that of the vacuum level over the face, against that under the slab. It leaves out band bending.", "layers": [{"molecules_per_nm²": 4.06, "area_per_molecule_Å²": 24.7, "molecules_in_the_cell": 2, "k_points": "2×3", "energy_of_the_equation_per_molecule_eV": {"rev-vdW-DF2": -2.85, "r²SCAN+rVV10": -3.14, "optB88-vdW": -3.06, "BEEF-vdW": -2.44}, "energy_per_area_in_rev-vdW-DF2_eV_per_nm²": -11.5, "change_of_work_function_eV": {"rev-vdW-DF2": -0.41, "r²SCAN+rVV10": -0.35, "optB88-vdW": -0.4, "BEEF-vdW": -0.27}, "tilt_of_each_tail_degrees": [67, 26], "thickness_Å": 4.5, "each_molecule's_bonds_to_the_face_Å": ["O–Ga 1.90, C–Ga 2.28", "O–Ga 1.91"], "packings_relaxed_with_the_potential": 350, "DFT's_other_packings_above_it_eV_per_molecule": [0.03, 0.06]}, {"molecules_per_nm²": 3.04, "area_per_molecule_Å²": 32.9, "molecules_in_the_cell": 1, "k_points": "3×3", "energy_of_the_equation_per_molecule_eV": {"rev-vdW-DF2": -3.16, "r²SCAN+rVV10": -3.45, "optB88-vdW": -3.37, "BEEF-vdW": -2.77}, "energy_per_area_in_rev-vdW-DF2_eV_per_nm²": -9.6, "change_of_work_function_eV": {"rev-vdW-DF2": -0.89, "r²SCAN+rVV10": -0.85, "optB88-vdW": -0.88, "BEEF-vdW": -0.79}, "tilt_of_each_tail_degrees": [61], "thickness_Å": 3.8, "each_molecule's_bonds_to_the_face_Å": ["O–Ga 1.90"], "packings_relaxed_with_the_potential": 169, "DFT's_other_packings_above_it_eV_per_molecule": [0.02, 0.16]}, {"molecules_per_nm²": 2.43, "area_per_molecule_Å²": 41.1, "molecules_in_the_cell": 2, "k_points": "2×2", "energy_of_the_equation_per_molecule_eV": {"rev-vdW-DF2": -3.12, "r²SCAN+rVV10": -3.42, "optB88-vdW": -3.32, "BEEF-vdW": -2.74}, "energy_per_area_in_rev-vdW-DF2_eV_per_nm²": -7.6, "change_of_work_function_eV": {"rev-vdW-DF2": -0.86, "r²SCAN+rVV10": -0.83, "optB88-vdW": -0.86, "BEEF-vdW": -0.77}, "tilt_of_each_tail_degrees": [68, 64], "thickness_Å": 3.6, "each_molecule's_bonds_to_the_face_Å": ["O–Ga 1.96, C–Ga 2.28", "O–Ga 1.90"], "packings_relaxed_with_the_potential": 352, "DFT's_other_packings_above_it_eV_per_molecule": [0.13, 0.14]}], "between_the_densities": {"molecules_per_nm²_with_the_lowest_energy_per_molecule": {"rev-vdW-DF2": 3.04, "r²SCAN+rVV10": 3.04, "optB88-vdW": 3.04, "BEEF-vdW": 3.04}, "one_density_is_within_0.05_eV_of_the_lowest_in_every_method": true, "energy_of_each_added_molecule_eV": {"from 2.43 to 3.04 per nm²": {"rev-vdW-DF2": -3.3, "r²SCAN+rVV10": -3.6, "optB88-vdW": -3.6, "BEEF-vdW": -2.9}, "from 3.04 to 4.06 per nm²": {"rev-vdW-DF2": -1.9, "r²SCAN+rVV10": -2.2, "optB88-vdW": -2.1, "BEEF-vdW": -1.5}}, "note": "An added molecule's energy is a small difference between two layers, which magnifies their errors several times."}, "structure_of_one_layer": {"molecules_per_nm²": 4.06, "cell_Å": [[-8.053, 1.516, 0.0], [-0.323, -6.063, 0.0], [0.0, 0.0, 36.0]], "atoms_Å": ["Ga -1.47 -0.62 1.25 held", "N -2.65 -5.10 1.00 held", "Ga -1.55 -3.80 1.80 held", "N -2.48 -2.09 1.88 held", "Ga -0.33 -6.04 3.78 held", "N -1.26 -4.34 3.73 held", "Ga -8.21 -1.52 4.62 held", "N -1.09 -1.32 4.65 held", "Ga -6.99 -3.78 6.51", "N -7.92 -2.06 6.50", "Ga -1.55 -3.79 7.45", "N -2.50 -2.08 7.42", "Ga -8.11 1.49 9.32", "N -1.25 -4.34 9.35", "Ga -0.18 -2.94 10.25", "N -3.89 -2.85 10.17", "Ga -7.06 -3.65 1.25 held", "N -7.91 -2.07 1.00 held", "Ga -6.81 -0.77 1.80 held", "N -7.74 0.94 1.88 held", "Ga -5.59 -3.01 3.78 held", "N -6.52 -1.31 3.73 held", "Ga -5.42 -0.00 4.62 held", "N -6.68 -4.35 4.65 held", "Ga -4.19 -2.27 6.51", "N -5.13 -0.55 6.49", "Ga -6.83 -0.74 7.42", "N -7.75 0.98 7.44", "Ga -5.61 -3.02 9.26", "N -6.52 -1.32 9.27", "Ga -5.43 -0.02 10.14", "N -1.11 -1.31 10.19", "Ga -4.27 -2.13 1.25 held", "N -5.12 -0.56 1.00 held", "Ga -4.02 0.75 1.80 held", "N -5.27 -3.61 1.88 held", "Ga -2.80 -1.50 3.78 held", "N -3.73 0.21 3.73 held", "Ga -2.95 -4.55 4.62 held", "N -3.88 -2.83 4.65 held", "Ga -1.40 -0.76 6.52", "N -2.64 -5.10 6.50", "Ga -4.35 -5.30 7.40", "N -5.28 -3.59 7.43", "Ga -2.74 -1.50 9.29", "N -3.72 0.20 9.25", "Ga -2.98 -4.56 10.17", "N -6.67 -4.37 10.17", "O -4.88 -0.46 11.91", "C -4.16 0.52 12.45", "C -2.74 0.57 12.24", "C -1.98 1.59 12.85", "C -2.59 2.62 13.56", "C -3.99 2.59 13.72", "C -4.76 1.55 13.19", "H -2.23 -0.32 11.83", "H -0.90 1.57 12.73", "H -2.00 3.42 14.00", "H -4.48 3.39 14.28", "H -5.83 1.50 13.35", "O 0.49 -3.50 11.94", "C 0.40 -2.84 13.12", "C -0.01 -1.49 13.23", "C -0.16 -0.90 14.49", "C 0.12 -1.61 15.66", "C 0.55 -2.93 15.56", "C 0.68 -3.54 14.31", "H -0.25 -0.95 12.32", "H -0.52 0.12 14.56", "H -0.00 -1.14 16.64", "H 0.77 -3.51 16.46", "H 0.97 -4.59 14.24", "H -4.06 -2.50 11.13", "H -6.82 -4.03 11.13"]}, "run_times": ["rev-vdW-DF2 relaxation of a molecule in VASP, with the learned potential PET-MAD-S choosing the steps (13 atoms): 161 s on 32 vCPUs (AMD EPYC).", "single points of a molecule in VASP, in rev-vdW-DF2, optB88-vdW, BEEF-vdW (13 atoms): 359 s on 32 vCPUs (AMD EPYC).", "single points of a molecule in VASP, in r²SCAN+rVV10 (13 atoms): 249 s on 32 vCPUs (AMD EPYC).", "search over packings with the learned potential PET-MAD-S and D3, 12 runs (66 to 106 atoms): 351 to 799 s each on 32 vCPUs (AMD EPYC, Intel Xeon).", "rev-vdW-DF2 relaxation in VASP, with the learned potential PET-MAD-S choosing the steps, 8 runs (74 to 106 atoms): 366 to 1,174 s each on 32 vCPUs (AMD EPYC).", "rev-vdW-DF2 relaxation in VASP, with the learned potential PET-MAD-S choosing the steps, 9 runs (32 to 48 atoms): 377 to 658 s each on 16 vCPUs (AMD EPYC).", "single points in VASP, in rev-vdW-DF2, optB88-vdW, BEEF-vdW, 3 runs (74 to 106 atoms): 705 to 2,644 s each on 32 vCPUs (AMD EPYC).", "single points in VASP, in r²SCAN+rVV10, 6 runs (32 to 106 atoms): 1,072 to 6,645 s each on 32 vCPUs (AMD EPYC).", "single points in VASP, in rev-vdW-DF2, with spin, 2 runs (74 to 106 atoms): 469 to 1,019 s each on 32 vCPUs (AMD EPYC).", "single points in VASP, in rev-vdW-DF2, optB88-vdW, BEEF-vdW, 3 runs (32 to 48 atoms): 696 to 1,157 s each on 16 vCPUs (AMD EPYC).", "search over packings with the learned potential PET-MAD-S and D3, 6 runs (41 to 45 atoms): 122 to 177 s each on 16 vCPUs (AMD EPYC).", "single points in VASP, in rev-vdW-DF2, with spin (45 atoms): 373 s on 16 vCPUs (AMD EPYC)."]}